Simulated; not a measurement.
{"series": "Wet etching by water, helped by H₂PO₄⁻, with 3 further water molecules: Si(OH)₃ bound to SiH₃ through a bridge", "what_changes": "the bridge", "about": "These values are gathered from the members' own records, and the series may have further members that aren't given here. A pair of members is compared in the methods that have both. The methods disagree on it if two put it in opposite orders, each by more than any stated margin, and it's otherwise too close to tell if one is within that margin. Signs are counted likewise. A percentage is null where the mean size is within the margin. Agreement between methods doesn't show that they're right.", "quantities": [{"quantity": "the free-energy barrier at 25 °C, in kJ/mol, as the largest rise from the separate reactants, their complex or an intermediate", "methods_and_checks": ["Each cluster is a free molecule, whose name gives the bond that breaks after a dash, or as atoms 1 and 2 of its SMILES, and one step's rate isn't a film's etch rate. The functionals' values are def2-TZVPD single points by PySCF 2.15.1, in SMD water unless another continuum is named, on B3LYP-D4's structures, which a learned potential proposed, and with B3LYP-D4's vibrations. Any CCSD(T) is Psi4 1.11's DLPNO, with MP2's correction to the basis limit and ωB97M-V's solvation. The separate reactants are the cluster alone, and the etchant with its waters, each at 1 mol/L but for water, which is pure. Every method's barrier is along the path whose top is the lowest found by ωB97M-V, though it may start from a minimum beside that path, and every method's highest free energy is on that same path, which needn't be the lowest by the other methods. These calculations missed their check against measurements. ωB97M-V's barriers are 13 kJ/mol (17%) off on average for molecules in water, and order 49 of 53 clearly different pairs rightly, but its differences are about as far off as the measured ones are large. Against films' etch rates it's 27 kJ/mol (30%) off for Si, Ge and their compounds, and 44 (54%) too low for metals' oxides. It orders only 24 of 35 clear pairs of films rightly, and wrongly makes nitride faster than silica in dilute HF, and Ge slower than Si in H₂O₂.", "Water's own path also runs in such a bath, so a barrier above water's doesn't mean that this etchant slows the step."], "members": [{"member": "Si(OH)₃–OSiH₃", "note": "Associative.", "ωB97M-V": 57.1, "PBE0-D3(BJ)": 54.5, "r²SCAN-D4": 48.7, "LC-ωPBE-D3(BJ)": 52.9, "ωB97M-V in C-PCM": 52.7}, {"member": "Si(OH)₃–NHSiH₃", "note": "Associative.", "ωB97M-V": 55.3, "PBE0-D3(BJ)": 53.1, "r²SCAN-D4": 47.5, "LC-ωPBE-D3(BJ)": 53.7, "ωB97M-V in C-PCM": 55.5}, {"member": "Si(OH)₃–N(SiH₃)₂", "note": "Associative.", "ωB97M-V": 82.3, "PBE0-D3(BJ)": 82.5, "r²SCAN-D4": 78.9, "LC-ωPBE-D3(BJ)": 81.2, "ωB97M-V in C-PCM": 85.2}], "agreement": {"margin": 4.0, "all methods": {"on_each_member's_sign": {"agree": 3, "disagree": 0}, "on_each_pair's_order": {"agree": 2, "disagree": 0, "too_close_to_tell": 1}}, "PBE0-D3(BJ) against ωB97M-V": {"on_each_member's_sign": {"agree": 3, "disagree": 0}, "on_each_pair's_order": {"agree": 2, "disagree": 0, "too_close_to_tell": 1}, "mean_difference": -1.53, "mean_absolute_difference_as_percent_of_the_mean_size": 2.6, "mean_absolute_difference_in_changes_between_members_as_percent_of_their_mean_size": 10.4}, "r²SCAN-D4 against ωB97M-V": {"on_each_member's_sign": {"agree": 3, "disagree": 0}, "on_each_pair's_order": {"agree": 2, "disagree": 0, "too_close_to_tell": 1}, "mean_difference": -6.53, "mean_absolute_difference_as_percent_of_the_mean_size": 10.1, "mean_absolute_difference_in_changes_between_members_as_percent_of_their_mean_size": 18.5}, "LC-ωPBE-D3(BJ) against ωB97M-V": {"on_each_member's_sign": {"agree": 3, "disagree": 0}, "on_each_pair's_order": {"agree": 2, "disagree": 0, "too_close_to_tell": 1}, "mean_difference": -2.3, "mean_absolute_difference_as_percent_of_the_mean_size": 3.5, "mean_absolute_difference_in_changes_between_members_as_percent_of_their_mean_size": 11.5}, "ωB97M-V in C-PCM against ωB97M-V": {"on_each_member's_sign": {"agree": 3, "disagree": 0}, "on_each_pair's_order": {"agree": 2, "disagree": 0, "too_close_to_tell": 1}, "mean_difference": -0.433, "mean_absolute_difference_as_percent_of_the_mean_size": 3.9, "mean_absolute_difference_in_changes_between_members_as_percent_of_their_mean_size": 27.0}}}, {"quantity": "the path's highest free energy above the separate reactants at 25 °C, in kJ/mol", "methods_and_checks": ["Each cluster is a free molecule, whose name gives the bond that breaks after a dash, or as atoms 1 and 2 of its SMILES, and one step's rate isn't a film's etch rate. The functionals' values are def2-TZVPD single points by PySCF 2.15.1, in SMD water unless another continuum is named, on B3LYP-D4's structures, which a learned potential proposed, and with B3LYP-D4's vibrations. Any CCSD(T) is Psi4 1.11's DLPNO, with MP2's correction to the basis limit and ωB97M-V's solvation. The separate reactants are the cluster alone, and the etchant with its waters, each at 1 mol/L but for water, which is pure. Every method's barrier is along the path whose top is the lowest found by ωB97M-V, though it may start from a minimum beside that path, and every method's highest free energy is on that same path, which needn't be the lowest by the other methods. These calculations missed their check against measurements. ωB97M-V's barriers are 13 kJ/mol (17%) off on average for molecules in water, and order 49 of 53 clearly different pairs rightly, but its differences are about as far off as the measured ones are large. Against films' etch rates it's 27 kJ/mol (30%) off for Si, Ge and their compounds, and 44 (54%) too low for metals' oxides. It orders only 24 of 35 clear pairs of films rightly, and wrongly makes nitride faster than silica in dilute HF, and Ge slower than Si in H₂O₂.", "Water's own path also runs in such a bath, so a barrier above water's doesn't mean that this etchant slows the step."], "members": [{"member": "Si(OH)₃–OSiH₃", "ωB97M-V": 57.1, "PBE0-D3(BJ)": 54.5, "r²SCAN-D4": 48.7, "LC-ωPBE-D3(BJ)": 52.9, "ωB97M-V in C-PCM": 52.7}, {"member": "Si(OH)₃–NHSiH₃", "ωB97M-V": 55.3, "PBE0-D3(BJ)": 53.1, "r²SCAN-D4": 47.5, "LC-ωPBE-D3(BJ)": 53.7, "ωB97M-V in C-PCM": 55.5}, {"member": "Si(OH)₃–N(SiH₃)₂", "ωB97M-V": 82.3, "PBE0-D3(BJ)": 81.7, "r²SCAN-D4": 76.1, "LC-ωPBE-D3(BJ)": 81.2, "ωB97M-V in C-PCM": 81.7}], "agreement": {"margin": 4.0, "all methods": {"on_each_member's_sign": {"agree": 3, "disagree": 0}, "on_each_pair's_order": {"agree": 2, "disagree": 0, "too_close_to_tell": 1}}, "PBE0-D3(BJ) against ωB97M-V": {"on_each_member's_sign": {"agree": 3, "disagree": 0}, "on_each_pair's_order": {"agree": 2, "disagree": 0, "too_close_to_tell": 1}, "mean_difference": -1.8, "mean_absolute_difference_as_percent_of_the_mean_size": 2.8, "mean_absolute_difference_in_changes_between_members_as_percent_of_their_mean_size": 7.4}, "r²SCAN-D4 against ωB97M-V": {"on_each_member's_sign": {"agree": 3, "disagree": 0}, "on_each_pair's_order": {"agree": 2, "disagree": 0, "too_close_to_tell": 1}, "mean_difference": -7.47, "mean_absolute_difference_as_percent_of_the_mean_size": 11.5, "mean_absolute_difference_in_changes_between_members_as_percent_of_their_mean_size": 8.1}, "LC-ωPBE-D3(BJ) against ωB97M-V": {"on_each_member's_sign": {"agree": 3, "disagree": 0}, "on_each_pair's_order": {"agree": 2, "disagree": 0, "too_close_to_tell": 1}, "mean_difference": -2.3, "mean_absolute_difference_as_percent_of_the_mean_size": 3.5, "mean_absolute_difference_in_changes_between_members_as_percent_of_their_mean_size": 11.5}, "ωB97M-V in C-PCM against ωB97M-V": {"on_each_member's_sign": {"agree": 3, "disagree": 0}, "on_each_pair's_order": {"agree": 2, "disagree": 0, "too_close_to_tell": 1}, "mean_difference": -1.6, "mean_absolute_difference_as_percent_of_the_mean_size": 2.7, "mean_absolute_difference_in_changes_between_members_as_percent_of_their_mean_size": 17.0}}}]}